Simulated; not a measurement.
{"formula": "RbYTe2O8", "space_group": "C2/c", "property": "effective masses", "method": {"name": "r²SCAN without spin–orbit coupling or phonons, as the bare bands' conductivity masses, averaged over each edge's carriers at 300 K", "program": "The DFT code and BoltzTraP2 26.3.1", "known_error": "We have no test on bands as narrow as its holes', whose masses depend strongly on the functional, and whose real carriers often hop as small polarons, while in our tests the electrons' masses of 12 semiconductors were 8% off HSE06's."}, "notes": ["A carrier's mass is the harmonic mean over directions.", "The distance to the next band is the least at one k-point, among the states within 0.1 eV of the edge.", "Coordinates of k are in the reciprocal axes of the conventional cell.", "The remaining notes are on the crystal's structure and ground state.", "The gap in r²SCAN is typically 20 to 30% too narrow, by our tests."], "structure": {"cell": {"a": 10.618, "b": 10.719, "c": 7.262, "beta": 129.34}, "sites": [["Rb", "4e", 0, 0.1996, 0.25], ["Y", "4e", 0, 0.786, 0.25], ["Te", "8f", 0.1919, 0.489, 0.6985], ["O", "8f", 0.0219, 0.3912, 0.9681], ["O", "8f", 0.1268, 0.083, 0.6856], ["O", "8f", 0.1829, 0.4295, 0.4331], ["O", "8f", 0.2225, 0.1612, 0.1379]], "relaxed_in": "r²SCAN", "starting_structure": "a guess, made by putting other elements into another crystal's structure, and relaxing or resizing it with learned potentials"}, "values": {"electron_mass_mₑ": 0.54, "electron_masses_by_direction_mₑ": {"at 5° from the normal to the ab plane": 0.43, "at 5° from a": 0.58, "along b": 0.64}, "electron_density_of_states_mass_mₑ": 0.52, "effective_density_of_conduction_states_at_300_K_per_cm3": 9.5e+18, "conduction_bottom_at": "Γ", "distance_to_the_next_conduction_band_eV": 1.16, "hole_mass_mₑ": 7.1, "hole_masses_by_direction_mₑ": {"at 6° from the normal to the ab plane": 3.6, "at 6° from a": 10, "along b": 18}, "hole_density_of_states_mass_mₑ": 11, "effective_density_of_valence_states_at_300_K_per_cm3": 8.8e+20, "valence_top_at": "near k = (0.42, 0, −0.17)", "distance_to_the_next_valence_band_eV": 0.0}, "ground_state": {"method": "r²SCAN", "program": "dft", "energy_above_hull_meV_per_atom": 0, "magnetic_order": "none"}, "run_times": {"this_property": ["r²SCAN single point with band energies, 6 runs (24 atoms, 32 k-points): from 9 s (bands at 53 k-points) to 55 s (bands at 320 k-points) on 16 vCPUs (Intel Xeon), summing to 3.1 min.", "r²SCAN single point with band energies (24 atoms, 32 k-points, bands at 1 k-point): 17 s on 4 vCPUs (Intel Xeon).", "BoltzTraP2, band interpolation and Boltzmann transport (24 atoms, 9 bands, 602 irreducible k-points): 26 s on 4 vCPUs (AMD EPYC).", "Together these used 53 vCPU-minutes."]}}